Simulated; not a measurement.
{"series": "O replaced by 2 F, on fluorinated wurtzite ZnO(0001), with 5.6 bridging F per nm²", "what_changes": "the coverage", "about": "These values are gathered from the members' own records, and the series may have further members that aren't given here. A pair of members is compared in the methods that have both. The methods disagree on it if two put it in opposite orders, each by more than any stated margin, and it's otherwise too close to tell if one is within that margin. Signs are counted likewise. A percentage is null where the mean size is within the margin. Agreement between methods doesn't show that they're right.", "quantities": [{"quantity": "the mean energy of O(surface) + 2 HF(g) → 2 F(surface) + H₂O(g), in eV", "methods_and_checks": ["r²SCAN+rVV10, on the lowest structures that a search on learned potentials and DFT's relaxations found. A mean or a change counts from the starting surface. RPBE, rev-vdW-DF2 and HSE06 are single points on the r²SCAN+rVV10 structures and lattice, and of those only rev-vdW-DF2 has dispersion. The cell keeps the untreated lattice, so a modified layer can be strained. Energies have no zero-point, thermal or spin–orbit terms, and none is a barrier. These values haven't been checked against measurements."], "members": [{"member": "0.9 per nm², or 1/12 for each (1×1) cell of the unreconstructed face", "note": "Back bonds broken in the cell, besides those of the atoms that were exchanged: 2 (2 of them to the starting surface's bridging OH, NHₓ or F). Added atoms that lie beneath a neighbour: 1. New bonds among the surface's own atoms: 2 Zn–F.", "r²SCAN+rVV10": -1.96, "RPBE": -1.37, "rev-vdW-DF2": -1.59, "HSE06": -1.7}, {"member": "1.8 per nm², or 1/6 for each (1×1) cell of the unreconstructed face", "note": "Back bonds broken in the cell, besides those of the atoms that were exchanged: 2 (2 of them to the starting surface's bridging OH, NHₓ or F). Added atoms that lie beneath a neighbour: 2. New bonds among the surface's own atoms: 2 Zn–F.", "r²SCAN+rVV10": -1.85, "RPBE": -1.3, "rev-vdW-DF2": -1.51, "HSE06": -1.61}, {"member": "2.8 per nm², or 1/4 for each (1×1) cell of the unreconstructed face", "note": "Back bonds broken in the cell, besides those of the atoms that were exchanged: 2 (2 of them to the starting surface's bridging OH, NHₓ or F). Added atoms that lie beneath a neighbour: 3. New bonds among the surface's own atoms: 2 Zn–F.", "r²SCAN+rVV10": -1.83, "RPBE": -1.29, "rev-vdW-DF2": -1.49, "HSE06": -1.58}, {"member": "3.7 per nm², or 1/3 for each (1×1) cell of the unreconstructed face", "note": "Back bonds broken in the cell, besides those of the atoms that were exchanged: 0. Added atoms that lie beneath a neighbour: 4.", "r²SCAN+rVV10": -1.79, "RPBE": -1.25, "rev-vdW-DF2": -1.45, "HSE06": -1.54}, {"member": "5.5 per nm², or 1/2 for each (1×1) cell of the unreconstructed face", "note": "Back bonds broken in the cell, besides those of the atoms that were exchanged: 0. Added atoms that lie beneath a neighbour: 6.", "r²SCAN+rVV10": -1.79, "RPBE": -1.25, "rev-vdW-DF2": -1.46, "HSE06": -1.54}], "agreement": {"margin": 0.03, "all methods": {"on_each_member's_sign": {"agree": 5, "disagree": 0}, "on_each_pair's_order": {"agree": 7, "disagree": 0, "too_close_to_tell": 3}}, "RPBE against r²SCAN+rVV10": {"on_each_member's_sign": {"agree": 5, "disagree": 0}, "on_each_pair's_order": {"agree": 8, "disagree": 0, "too_close_to_tell": 2}, "mean_difference": 0.552, "mean_absolute_difference_as_percent_of_the_mean_size": 29.9, "mean_absolute_difference_in_changes_between_members_as_percent_of_their_mean_size": 27.5}, "rev-vdW-DF2 against r²SCAN+rVV10": {"on_each_member's_sign": {"agree": 5, "disagree": 0}, "on_each_pair's_order": {"agree": 7, "disagree": 0, "too_close_to_tell": 3}, "mean_difference": 0.344, "mean_absolute_difference_as_percent_of_the_mean_size": 18.7, "mean_absolute_difference_in_changes_between_members_as_percent_of_their_mean_size": 20.0}, "HSE06 against r²SCAN+rVV10": {"on_each_member's_sign": {"agree": 5, "disagree": 0}, "on_each_pair's_order": {"agree": 8, "disagree": 0, "too_close_to_tell": 2}, "mean_difference": 0.25, "mean_absolute_difference_as_percent_of_the_mean_size": 13.6, "mean_absolute_difference_in_changes_between_members_as_percent_of_their_mean_size": 10.0}}}, {"quantity": "the rise of the vacuum level over the slab's inside, in eV", "methods_and_checks": ["r²SCAN+rVV10, on the lowest structures that a search on learned potentials and DFT's relaxations found. A mean or a change counts from the starting surface. RPBE, rev-vdW-DF2 and HSE06 are single points on the r²SCAN+rVV10 structures and lattice, and of those only rev-vdW-DF2 has dispersion. The cell keeps the untreated lattice, so a modified layer can be strained. Energies have no zero-point, thermal or spin–orbit terms, and none is a barrier. These values haven't been checked against measurements. A rebuilt layer's shift of levels depends on the structure that its search ended in, which all the methods share. In 76 such layers a second search moved it by a mean 22% (0.24 eV) in r²SCAN+rVV10, and by up to 2 eV, with a change of sign. It moved 78 plain overlayers' shifts by a mean 4%, and seven of those by 0.05 to 0.5 eV."], "members": [{"member": "0.9 per nm², or 1/12 for each (1×1) cell of the unreconstructed face", "r²SCAN+rVV10": 0.19, "RPBE": 0.18, "rev-vdW-DF2": 0.17, "HSE06": 0.23}, {"member": "1.8 per nm², or 1/6 for each (1×1) cell of the unreconstructed face", "r²SCAN+rVV10": 0.35, "RPBE": 0.32, "rev-vdW-DF2": 0.31, "HSE06": 0.4}, {"member": "2.8 per nm², or 1/4 for each (1×1) cell of the unreconstructed face", "r²SCAN+rVV10": 0.52, "RPBE": 0.48, "rev-vdW-DF2": 0.47, "HSE06": 0.61}, {"member": "3.7 per nm², or 1/3 for each (1×1) cell of the unreconstructed face", "r²SCAN+rVV10": 0.65, "RPBE": 0.6, "rev-vdW-DF2": 0.58, "HSE06": 0.75}, {"member": "5.5 per nm², or 1/2 for each (1×1) cell of the unreconstructed face", "r²SCAN+rVV10": 0.98, "RPBE": 0.91, "rev-vdW-DF2": 0.88, "HSE06": 1.13}], "agreement": {"margin": 0.03, "all methods": {"on_each_member's_sign": {"agree": 5, "disagree": 0}, "on_each_pair's_order": {"agree": 10, "disagree": 0}}, "RPBE against r²SCAN+rVV10": {"on_each_member's_sign": {"agree": 5, "disagree": 0}, "on_each_pair's_order": {"agree": 10, "disagree": 0}, "mean_difference": -0.04, "mean_absolute_difference_as_percent_of_the_mean_size": 7.4, "mean_absolute_difference_in_changes_between_members_as_percent_of_their_mean_size": 7.4}, "rev-vdW-DF2 against r²SCAN+rVV10": {"on_each_member's_sign": {"agree": 5, "disagree": 0}, "on_each_pair's_order": {"agree": 10, "disagree": 0}, "mean_difference": -0.056, "mean_absolute_difference_as_percent_of_the_mean_size": 10.4, "mean_absolute_difference_in_changes_between_members_as_percent_of_their_mean_size": 10.1}, "HSE06 against r²SCAN+rVV10": {"on_each_member's_sign": {"agree": 5, "disagree": 0}, "on_each_pair's_order": {"agree": 10, "disagree": 0}, "mean_difference": 0.086, "mean_absolute_difference_as_percent_of_the_mean_size": 16.0, "mean_absolute_difference_in_changes_between_members_as_percent_of_their_mean_size": 14.4}}}, {"quantity": "the energy to take off ZnF₂(g), in eV", "methods_and_checks": ["r²SCAN+rVV10. Each value is one local removal from the lowest structure that a search found, with ligands from within 5 Å. What stays behind was only relaxed, so a value is an upper bound, and can jump by several eV between members with the atom that was within reach and how well its hole heals. All the methods share those structures, so their agreement doesn't make such a jump a trend in etching. None has been checked against a measurement. RPBE, rev-vdW-DF2 and HSE06 are single points on the r²SCAN+rVV10 structures and lattice, and of those only rev-vdW-DF2 has dispersion. The cell keeps the untreated lattice, so a modified layer can be strained. Energies have no zero-point, thermal or spin–orbit terms, and none is a barrier."], "members": [{"member": "0.9 per nm², or 1/12 for each (1×1) cell of the unreconstructed face", "note": "Bonds cut: 3 Zn–O and 5 Zn–F. It had 1 of its 2 ligands, and took 1 from other atoms.", "r²SCAN+rVV10": 4.4, "RPBE": 2.7, "rev-vdW-DF2": 3.68, "HSE06": 3.58}, {"member": "1.8 per nm², or 1/6 for each (1×1) cell of the unreconstructed face", "note": "Bonds cut: 1 Zn–O and 7 Zn–F. It had 2 of its 2 ligands already.", "r²SCAN+rVV10": 4.28, "RPBE": 2.23, "rev-vdW-DF2": 3.41, "HSE06": 3.34}, {"member": "2.8 per nm², or 1/4 for each (1×1) cell of the unreconstructed face", "note": "Bonds cut: 1 Zn–O and 7 Zn–F. It had 2 of its 2 ligands already.", "r²SCAN+rVV10": 4.16, "RPBE": 2.06, "rev-vdW-DF2": 3.28, "HSE06": 3.15}, {"member": "3.7 per nm², or 1/3 for each (1×1) cell of the unreconstructed face", "note": "Bonds cut: 1 Zn–O and 7 Zn–F. It had 2 of its 2 ligands already.", "r²SCAN+rVV10": 3.9, "RPBE": 1.92, "rev-vdW-DF2": 3.09, "HSE06": 2.95}, {"member": "5.5 per nm², or 1/2 for each (1×1) cell of the unreconstructed face", "note": "Bonds cut: 1 Zn–O and 7 Zn–F. It had 2 of its 2 ligands already.", "r²SCAN+rVV10": 4.08, "RPBE": 2.07, "rev-vdW-DF2": 3.26, "HSE06": 3.1}], "agreement": {"margin": 0.03, "all methods": {"on_each_member's_sign": {"agree": 5, "disagree": 0}, "on_each_pair's_order": {"agree": 9, "disagree": 0, "too_close_to_tell": 1}}, "RPBE against r²SCAN+rVV10": {"on_each_member's_sign": {"agree": 5, "disagree": 0}, "on_each_pair's_order": {"agree": 9, "disagree": 0, "too_close_to_tell": 1}, "mean_difference": -1.97, "mean_absolute_difference_as_percent_of_the_mean_size": 47.3, "mean_absolute_difference_in_changes_between_members_as_percent_of_their_mean_size": 72.5}, "rev-vdW-DF2 against r²SCAN+rVV10": {"on_each_member's_sign": {"agree": 5, "disagree": 0}, "on_each_pair's_order": {"agree": 9, "disagree": 0, "too_close_to_tell": 1}, "mean_difference": -0.82, "mean_absolute_difference_as_percent_of_the_mean_size": 19.7, "mean_absolute_difference_in_changes_between_members_as_percent_of_their_mean_size": 31.7}, "HSE06 against r²SCAN+rVV10": {"on_each_member's_sign": {"agree": 5, "disagree": 0}, "on_each_pair's_order": {"agree": 10, "disagree": 0}, "mean_difference": -0.94, "mean_absolute_difference_as_percent_of_the_mean_size": 22.6, "mean_absolute_difference_in_changes_between_members_as_percent_of_their_mean_size": 35.0}}}]}